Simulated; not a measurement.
{"formula": "FrY2CuS4", "space_group": "Cmcm", "property": "relaxed structure and formation energy", "method": {"name": "r²SCAN", "program": "dft", "known_error": "On compounds other than oxides and halides in our tests, it missed measured formation enthalpies by 0.06 eV per atom and volumes by 1.6% on average."}, "notes": ["A learned potential took the relaxation's first steps, and DFT finished it. No distortion of lower symmetry was looked for, except any that an order of spins or orbitals brings, so the crystal may be unstable against one.", "The values with spin–orbit coupling rest on a further run, with no atom moved. All the others leave it out.", "The hull is built from a list of measured and predicted phases of these elements, in the same method. Most of those were relaxed by a learned potential and then loosely by DFT, which in a few left the potential's cell as it was.", "A label such as S1 counts that element's sites, in the structure's order.", "Our list of phases has no other structure of this formula, so none was compared.", "Nearly all the compounds of Fr from which the hull is built are copies of like elements' compounds, so a missing competing phase is likelier than usual.", "Francium has no stable isotope, so this crystal is radioactive.", "r²SCAN puts Cu's and Ag's filled d levels too high, so such a compound's gap is typically 0.6 to 1.1 eV too narrow, and can close."], "values": {"formation_energy_eV_per_atom": -1.865, "energy_above_hull_meV_per_atom": 0, "band_gap_eV": 1.22, "gap_is_direct": false, "least_direct_gap_eV": 1.24, "density_g_per_cm3": 4.97, "volume_Å3_per_atom": 24.77, "magnetic_order": "none", "formation_energy_with_spin_orbit_eV_per_atom": -1.867, "band_gap_with_spin_orbit_eV": 1.22, "least_direct_gap_with_spin_orbit_eV": 1.23, "dimensions_of_bonding": 3, "is_polar": false, "nearest_neighbours_Å": {"Cu–S": 2.33, "Y–S": 2.7, "Fr–S": 3.38}, "neighbours": {"Fr": "8 S (2 at 3.38, 4 at 3.49 and 2 at 3.78 Å) and 2 Cu at 3.77 Å [1 more S at 4.38 Å]", "Y": "6 S at 2.70 to 2.89 Å [YS₆ octahedron, angles 80 to 98°]", "Cu": "4 S (2 at 2.33 and 2 at 2.35 Å) [CuS₄ tetrahedron, angles 105 to 119°]", "S1": "4 Y at 2.89 Å and 2 Fr at 3.78 Å", "S2": "2 Cu at 2.33 Å (119° apart), 2 Y at 2.71 Å and 2 Fr at 3.38 Å", "S3": "1 Cu at 2.35 Å, 3 Y (2 at 2.70 and 1 at 2.79 Å) and 2 Fr at 3.49 Å"}, "shortest_distances_of_other_pairs_Å": {"Y–Cu": 3.35}, "lowest_mixture_of_other_formulas": [{"formula": "FrY2Cu3S5", "space_group": "Cmcm", "share_of_atoms": 0.458, "formation_energy_eV_per_atom": -1.428, "structure_is_by_analogy": true}, {"formula": "FrY5S8", "space_group": "C2/m", "share_of_atoms": 0.292, "formation_energy_eV_per_atom": -2.326, "structure_is_by_analogy": true}, {"formula": "FrYS2", "space_group": "P6_3/mmc", "share_of_atoms": 0.25, "formation_energy_eV_per_atom": -2.091, "structure_is_by_analogy": true}], "energy_above_that_mixture_meV_per_atom": -10}, "structure": {"cell": {"a": 4.018, "b": 14.192, "c": 13.9}, "sites": [["Fr", "4c", 0, 0.1043, 0.25], ["Y", "8f", 0, 0.3657, 0.0606], ["Cu", "4c", 0, 0.8293, 0.25], ["S", "4a", 0, 0, 0], ["S", "4c", 0, 0.4126, 0.25], ["S", "8f", 0, 0.2543, 0.6044]], "relaxed_in": "r²SCAN", "before_relaxation": {"source": "a guess, made by putting other elements into another crystal's structure, with its cell estimated from like compounds, by learned potentials and a fit to DFT's volumes", "space_group": "Cmcm", "cell": {"a": 4.031, "b": 14.141, "c": 13.916}, "sites": [["Fr", "4c", 0, 0.1055, 0.25], ["Y", "8f", 0, 0.366, 0.0608], ["Cu", "4c", 0, 0.8303, 0.25], ["S", "4a", 0, 0, 0], ["S", "4c", 0, 0.4149, 0.25], ["S", "8f", 0, 0.2559, 0.6054]]}}, "notes_on_the_results": {"notes": ["Through its 6 S, Y shares edges with 5 Y and 2 Cu, and corners with 3 Y (Y–S–Y 152 to 180°) and 1 Cu. Through its 4 S, Cu shares edges with 4 Y, and corners with 2 Y and 2 Cu (Cu–S–Cu 119°). That count leaves out Fr.", "The formation energy is relative to bcc Fr (a calculated form, as the solid has never been made), hcp Y (ferromagnetic in r²SCAN, unlike the real metal; the moments lower that metal by about 40 meV per Y atom), fcc Cu and orthorhombic S₈.", "The relaxed crystal is itself among the listed phases, one built by analogy with a form of CsY₂CuS₄.", "No moments survive from a start with parallel spins.", "The band gap is indirect, from a point near k = (0, 1, 0.33) to the zone-boundary point k = (0, 1, 0). At their nearest, the two edges' k-points lie 0.15 Å⁻¹ apart. The least direct gap lies at the zone-boundary point k = (0, 1, 0). Here k is in the reciprocal axes of the conventional cell."]}, "run_times": {"relaxation_and_ground_state": ["The learned potential PET-MAD, first guess at the structure, which DFT may not use (16 atoms): 19 s on 4 vCPUs (AMD EPYC).", "r²SCAN single point, 3 runs (16 atoms): from 19 s (20 k-points) to 88 s (96 k-points) on 4 vCPUs (Intel Xeon), summing to 3.2 min.", "r²SCAN relaxation (16 atoms, 24 k-points, 7 steps): 1.8 min on 4 vCPUs (Intel Xeon).", "r²SCAN single point with band energies (16 atoms, 24 k-points, bands at 60 k-points): 19 s on 16 vCPUs (Intel Xeon).", "r²SCAN single point with band energies (16 atoms, 24 k-points, bands at 14 k-points): 24 s on 4 vCPUs (Intel Xeon).", "r²SCAN+SOC single point with band energies (16 atoms, 20 k-points, bands at 12 k-points): 73 s on 16 vCPUs (Intel Xeon).", "Together these used 48 vCPU-minutes."]}}